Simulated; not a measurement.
{"series": "Adsorption of the compounds MCp2 on θ-TaN(0001), with a full layer of NH in the places of the next N", "what_changes": "the central atom M", "about": "These values are gathered from the members' own records, and the series may have further members that aren't given here. A pair of members is compared in the methods that have both. The methods disagree on it if two put it in opposite orders, each by more than any stated margin, and it's otherwise too close to tell if one is within that margin. Signs are counted likewise. A percentage is null where the mean size is within the margin. Agreement between methods doesn't show that they're right.", "quantities": [{"quantity": "adsorption energy, in eV", "methods_and_checks": ["Plane-wave PAW DFT, with one adsorbate in a periodic slab's cell. A learned potential proposed the poses, r²SCAN+rVV10 relaxed the best, and the other functionals took its lowest structure, which they relaxed again on metals and left as it was elsewhere, so another form may be lower in them. Each value is for the lowest structure found in which the adsorbate stays whole, counted from the clean slab and the free adsorbate, and is negative for binding. A member that reacted in every start, or in effect in its lowest structure, is missing. Reactions weren't searched for and no barrier was calculated, so a member with no remark on a lower product may be only metastable too. Members can also differ in their cell, as each one's coverage shows, and unlike surfaces in their slab's thickness and in how fully they're ended."], "members": [{"member": "MgCp2", "note": "1.1 per nm²; no bond to the surface; its class is unchecked against measurements", "r²SCAN+rVV10": -0.59, "rev-vdW-DF2": -0.48, "vdW-DF2": -0.5}, {"member": "CoCp2", "note": "1.1 per nm²; no bond to the surface; counted from a magnetic state of the clean slab, 0.04 eV below its first in r²SCAN+rVV10; its class is unchecked against measurements; its own record has a doubt", "r²SCAN+rVV10": -0.64, "rev-vdW-DF2": -0.51, "vdW-DF2": -0.52}, {"member": "RuCp2", "note": "1.1 per nm²; no bond to the surface; its class is unchecked against measurements", "r²SCAN+rVV10": -0.64, "rev-vdW-DF2": -0.51, "vdW-DF2": -0.52}], "agreement": {"margin": 0.05, "all methods": {"on_each_member's_sign": {"agree": 3, "disagree": 0}, "on_each_pair's_order": {"agree": 0, "disagree": 0, "too_close_to_tell": 3}}, "rev-vdW-DF2 against r²SCAN+rVV10": {"on_each_member's_sign": {"agree": 3, "disagree": 0}, "on_each_pair's_order": {"agree": 0, "disagree": 0, "too_close_to_tell": 3}, "mean_difference": 0.123, "mean_absolute_difference_as_percent_of_the_mean_size": 19.8, "mean_absolute_difference_in_changes_between_members_as_percent_of_their_mean_size": null}, "vdW-DF2 against r²SCAN+rVV10": {"on_each_member's_sign": {"agree": 3, "disagree": 0}, "on_each_pair's_order": {"agree": 0, "disagree": 0, "too_close_to_tell": 3}, "mean_difference": 0.11, "mean_absolute_difference_as_percent_of_the_mean_size": 17.6, "mean_absolute_difference_in_changes_between_members_as_percent_of_their_mean_size": null}}}]}